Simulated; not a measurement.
{"formula": "TlAt5", "space_group": "Cm", "property": "orbital make-up of the electronic states", "method": {"name": "r²SCAN+rVV10, with Löwdin's projections of the states", "program": "our DFT code", "known_error": "In our tests on 61 crystals, our DFT code and VASP agreed within 0.05 eV on a centre and 1 point on a share nine times in ten, but another choice of orbitals often changes a share by 10 to 60% of itself, and typically moves a centre by 0.1 eV, or by 0.3 for an early metal's d and 0.7 for a metal's p."}, "notes": ["Our DFT code projects the states on free atoms' orbitals, made orthogonal by Löwdin's method, and our own script averages over energy, so counts and shares are approximate.", "A shell's centre is the mean energy of the middle 80% of its filled states, over all its element's atoms, and its marks are the means around their 10% and 90% points. Its count includes its share of the bonds, so a formally empty shell has one too.", "Energies are from the valence-band top, and states are counted down to −17 eV. A shell may have gaps between its marks, so its centre is a mean and needn't be a level. Weight in a distant band can pull a mark far out, and the centre too.", "The shares of the highest filled and the lowest empty state are means over any states that are degenerate with them. Those within 0.3 eV can differ, since a flatter band nearby can outweigh that state.", "The rest of the states lies in shells that aren't named, such as most elements' outer s, or in no orbital, as between the atoms.", "These states are calculated without spin–orbit coupling, which would split At 6p and Tl 6p, and could mix or swap the make-up of the band edges.", "The remaining notes are on the crystal's structure and ground state.", "Nearly all the compounds of At from which the hull is built are copies of like elements' compounds, so a missing competing phase is likelier than usual.", "Spin–orbit coupling, left out unless a result names it, is strong in At. In our r²SCAN tests it raised four astatides' formation energies by 0.2 eV per At atom, lowered KAtF₄'s by as much, and narrowed the astatides' gaps by up to 0.9 eV.", "The ground state's two gaps alone don't show whether spin–orbit coupling has inverted the bands.", "The gap in r²SCAN+rVV10 is typically 20 to 30% too narrow, by our tests.", "With spin–orbit coupling a gap in r²SCAN+rVV10 is usually too narrow, unless the bands are inverted, so it needn't be nearer the real one than the gap without."], "caution": "The crystal's structure or ground state is in some doubt; see the notes after the results.", "structure": {"cell": {"a": 11.872, "b": 4.706, "c": 11.039, "beta": 112.37}, "sites": [["Tl", "2a", 0, 0, 0], ["At", "2a", 0.1202, 0, 0.5283], ["At", "2a", 0.2504, 0, 0.3281], ["At", "2a", 0.3918, 0, 0.7222], ["At", "2a", 0.4254, 0, 0.1869], ["At", "2a", 0.6642, 0, 0.9021]], "relaxed_in": "r²SCAN+rVV10", "starting_structure": "a guess, made by putting other elements into another crystal's structure, with its cell estimated from like compounds, by learned potentials and a fit to DFT's volumes"}, "values": {"filled_shells": {"Tl 6s": {"electrons_per_atom": 2.0, "centre_eV": -4.58, "lower_mark_eV": -5.6, "upper_mark_eV": -0.9}, "Tl 6p": {"electrons_per_atom": 1.1, "centre_eV": -3.73, "lower_mark_eV": -14.7, "upper_mark_eV": -1.0}, "At 6p": {"electrons_per_atom": 5.0, "centre_eV": -1.85, "lower_mark_eV": -4.2, "upper_mark_eV": -0.5}}, "shares_within_0.3_eV_of_the_valence_band_top_percent": {"At 6p": 94, "Tl 6s": 4, "Tl 6p": 1, "the rest": 1}, "shares_within_0.3_eV_of_the_conduction_band_bottom_percent": {"At 6p": 89, "Tl 6p": 6, "Tl 6s": 1, "the rest": 4}, "shares_of_the_highest_filled_state_percent": {"At 6p": 99}, "shares_of_the_lowest_empty_state_percent": {"At 6p": 84, "Tl 6p": 11, "the rest": 5}}, "ground_state": {"method": "r²SCAN+rVV10", "program": "our DFT code", "energy_above_hull_meV_per_atom": 55, "magnetic_order": "none"}, "notes_on_the_results": {"notes": ["The remaining notes are on the crystal's structure and ground state.", "The crystal's relaxation moved far from the starting structure."]}, "run_times": {"this_property": ["Our DFT code, r²SCAN+rVV10 single point with density of states (6 atoms, 6×6×6 k-mesh, 13×13×13 k-mesh for the density of states): 2.0 min on 16 vCPUs (Intel Xeon)."]}}